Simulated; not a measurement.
{"formula": "Gd3BiSn4O14", "space_group": "R-3m", "property": "magnetic ordering temperature, exchange couplings and magnons", "method": {"name": "r²SCAN fit to collinear orders' energies, with a classical Monte Carlo", "program": "The DFT code and UppASD 6.0.2", "known_error": "Our tests had too few crystals with such spins to give its error."}, "notes": ["These values belong to the calculated collinear order, which may well not be the real one, and another order would have others.", "The couplings are from the energies of collinear orders, with the relaxed crystal held. 14 runs were made, in cells of up to 44 atoms. The k-meshes have 18 to 27 points.", "The model leaves out anisotropy, which can hold a collinear order against a small gain.", "The Curie–Weiss temperature is much rougher than an ordering temperature, and can have the wrong sign where couplings compete.", "A coupling's neighbours are the number of such pairs that an atom of its first site has, on average.", "With the same couplings, quantum spins S would have mean-field and Curie–Weiss temperatures (S + 1)/S times as large as these classical ones.", "The model leaves out the spins' dipolar energy, which matters where they order at a few kelvin.", "The values leave out spin–orbit coupling.", "The remaining notes are on the crystal's structure and ground state.", "r²SCAN can choose the wrong magnetic order, or give one to a crystal that really has none."], "caution": "Some of these results are doubtful; see the notes after them.", "structure": {"cell": {"a": 7.447, "c": 18.151}, "sites": [["Gd", "9d", 0.5, 0, 0.5], ["Bi", "3a", 0, 0, 0], ["Sn", "3b", 0, 0, 0.5], ["Sn", "9e", 0.5, 0, 0], ["O", "6c", 0, 0, 0.1278], ["O", "18h", 0.1382, 0.8618, 0.6959], ["O", "18h", 0.1398, 0.8602, 0.445]], "relaxed_in": "r²SCAN", "starting_structure": "a guess, made by putting other elements into another crystal's structure, and relaxing or resizing it with learned potentials"}, "values": {"curie_temperature_K": null, "mean_field_temperature_K": null, "curie_weiss_temperature_K": -9.7, "model_keeps_the_order": false, "magnon_bandwidth_meV": null, "mean_spins_with_what_they_induce_μB": {"Gd": 7.0}, "chief_couplings": [{"pair": "Gd–Gd", "distance_Å": 3.72, "neighbours": 4, "spins": "67% opposed", "J_meV": -0.62}, {"pair": "Gd–Gd", "distance_Å": 6.42, "neighbours": 4, "spins": "67% opposed", "J_meV": 0.0}, {"pair": "Gd–Gd", "distance_Å": 6.45, "neighbours": 4, "spins": "67% opposed", "J_meV": 0.0}, {"pair": "Gd–Gd", "distance_Å": 7.42, "neighbours": 4, "spins": "parallel", "J_meV": 0.0}, {"pair": "Gd–Gd", "distance_Å": 7.45, "neighbours": 2, "spins": "parallel", "J_meV": 0.0}]}, "ground_state": {"method": "r²SCAN", "program": "dft", "energy_above_hull_meV_per_atom": 4, "magnetic_order": "ferrimagnetic", "kind_of_order_is_decided_in_this_method": false}, "notes_on_the_results": {"notes": ["They are fitted to E = −Σ J e·e over pairs of unit vectors, so a positive J favours parallel spins. There are 7 couplings, out to 7.4 Å, which take in those of longer bonds. Of the couplings, 2 are too small to tell from none, and taken as none. The fit misses the energies by 0.00 meV per spin, where those energies span 1.7 meV per spin.", "All of one atom's couplings add up to: Gd +0.82 meV. In such a sum each counts as positive where it favours this order. In the model, parallel spins lie 1.7 meV per spin above this order, with the structure held.", "Cooled in UppASD, the model ends in a spiral or canted state, 0.21 meV per spin below this order. That gain is 34.1% of the cooled state's energy. In that state the Gd–Gd pairs at 3.72 Å that are parallel in this order have a mean cosine of −0.50, and the Gd–Gd pairs at 3.72 Å that are opposed in this order have a mean cosine of −0.50.", "In a classical Monte Carlo (UppASD) the cooled state orders at 0.16 K, against 4.8 K in mean field. Since that state isn't the collinear order that was calculated, neither of its temperatures is given as a value. In one direction its order has next to no stiffness, since its layers or chains are hardly coupled or since couplings cancel, and a lone layer or chain of such spins never quite orders. So the Monte Carlo's figure is only an estimate: the temperature at which the order spreads across the finite sample that was simulated, or across one of its layers. Whether and where the real crystal orders would depend on its anisotropy and on quantum fluctuations, which are left out. In a ferrimagnet the Curie–Weiss temperature describes only the susceptibility far above the transition, and says little about the transition itself.", "The remaining notes are on the crystal's structure and ground state.", "The magnetic order is undecided, since the lowest states are too close to rank with confidence.", "The gap depends on the order: in r²SCAN and on the same k-points, another state, with opposed spins and no net moment, has a gap that is 0.05 eV wider.", "Without spin–orbit coupling, a wide gap in r²SCAN of an oxide of Bi is typically within about 10% of the measured edge of absorption."]}, "run_times": {"this_property": ["r²SCAN single point, 2 runs (22 atoms, 3×3×3 k-mesh, spin-polarised): 31 to 44 s each on 4 vCPUs (Intel Xeon).", "r²SCAN single point, 12 runs (44 atoms, spin-polarised): from 10 s (25 k-points) to 52 s (18 k-points) on 16 vCPUs, summing to 5.1 min.", "UppASD, classical Heisenberg Monte Carlo temperature scan with the model's ground state (3 spins and 27 couplings per cell, supercells of some thousands of spins): 43 s on 16 vCPUs (AMD EPYC).", "Together these used 98 vCPU-minutes."]}}